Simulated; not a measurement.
{"formula": "FrCmSe4", "space_group": "P4/nbm", "property": "magnetic ground state among collinear orders", "method": {"name": "r²SCAN+rVV10", "program": "dft", "known_error": "On compounds of Ce, Yb and the actinides in our tests, it told rightly whether a magnet has a net moment or is an antiferromagnet in 29 of 41, and gave moments to 30 of 43 that have no magnetic order."}, "notes": ["The moments are spins alone, and a site's is that within a sphere whose radius is about 0.4 of its atom's shortest bond.", "The values with spin–orbit coupling rest on a further run, with no atom moved and the spins started along c. All the others leave it out.", "Nearly all the compounds of Cm and Fr from which the hull is built are copies of like elements' compounds, so a missing competing phase is likelier than usual."], "caution": "Some of these results are doubtful; see the notes after them.", "structure": {"origin_choice": 2, "cell": {"a": 6.342, "c": 9.122}, "sites": [["Fr", "2a", 0.25, 0.25, 0], ["Cm", "2b", 0.25, 0.25, 0.5], ["Se", "8m", 0.1162, 0.8838, 0.3098]], "relaxed_in": "r²SCAN+rVV10", "starting_structure": "a guess, made by putting other elements into another crystal's structure, with its cell estimated from like compounds, by learned potentials and a fit to DFT's volumes"}, "values": {"magnetic_order": "antiferromagnetic", "kind_of_order_is_decided_in_this_method": true, "net_moment_μB_per_formula_unit": 0.0, "site_moments_μB": {"Cm": [6.8, -6.8]}, "with_spin_orbit": {"sizes_of_spin_moments_μB": {"Cm": 6.63}}, "without_it_on_the_same_k_points": {"sizes_of_spin_moments_μB": {"Cm": 6.8}}, "list_of_orders": [{"order": "spins opposed in all of the Cm–Cm pairs at 4.48 Å, none at 6.34 Å and all at 9.12 Å", "energy_meV_per_magnetic_atom": -11.9}, {"order": "the ground state's order (spins opposed in all of the Cm–Cm pairs at 4.48 Å, none at 6.34 Å and none at 9.12 Å)", "energy_meV_per_magnetic_atom": -11.9}, {"order": "spins opposed in half of the Cm–Cm pairs at 4.48 Å, all at 6.34 Å and none at 9.12 Å", "energy_meV_per_magnetic_atom": -9.2}, {"order": "spins opposed in half of the Cm–Cm pairs at 4.48 Å, all at 6.34 Å and all at 9.12 Å", "energy_meV_per_magnetic_atom": -9.2}, {"order": "parallel spins", "energy_meV_per_magnetic_atom": 0}]}, "ground_state": {"method": "r²SCAN+rVV10", "program": "dft", "energy_above_hull_meV_per_atom": 0}, "notes_on_the_results": {"notes": ["By their coarse meshes of k-points, the list's energies can be several meV off.", "Spins are opposed in all of the Cm–Cm pairs at 4.48 Å and in none at 6.34 Å. The spins form alternating (100) layers, 3.2 Å apart.", "This is the lowest state found from eight collinear starts. The list's distances and energies, per Cm, are from rougher runs with fewer k-points, on the structure relaxed from parallel spins. With the full k-points, and relaxed only where that promised a gain, this state lies 11.9 meV per Cm below parallel spins. Relaxing this order promised next to no gain, so its structure is the one to which the parallel start relaxed. The list leaves out further states, from −8.4 up.", "At its size, the gap in r²SCAN+rVV10 is typically 20 to 40% too narrow, by our tests, and can be under half the real one."]}}